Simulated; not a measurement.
{"material": "Immm V₃B₄(110) on R-3m BaNiF₆(11-20)", "family": "metals on semiconductors and insulators", "design": {"substrate": "BaNiF6", "film": "V3B4", "fit": 1}, "method": "One abrupt interface between two stoichiometric slabs in vacuum, at 0 K, with the film strained to the substrate. Each crystal was relaxed beforehand in r²SCAN+rVV10 in VASP. The learned potential PET-MAD ranked its faces and endings, and with D3 chose the arrangement, and but for a ferromagnet set the film's thinning and inner displacements and each slab's far face, which DFT holds as they are. r²SCAN+rVV10 in our DFT code (PAW, 480 eV, dipole correction) relaxed up to 6 Å on each side of the interface, and the same atoms of each slab alone, for up to three pairs of endings. The values are those of the pair with the highest work of separation less what its two cuts cost in the potential. Band edges are those of the unstrained bulk crystals in HSE06, plus any spin–orbit shift from r²SCAN in VASP, lined up by the atoms' potentials in each slab's middle, and followed to the interface along any field there.", "check_against_measurements": {"summary": "The barriers were compared with published measurements on 249 pairs, whatever face was measured and with a pair's two barriers related by its measured gap, and were 0.45 eV off for electrons and 0.53 for holes (root mean square), with the largest misses on wide gaps. Their differences between two substrates under one metal beat predicting none, though for electrons only narrowly without the gaps of over 5 eV, but those between two metals on one substrate didn't: they were 0.44 eV off against 0.38, though 70% of those measured at 0.2 eV or more had the right sign. The works were compared with those of 62 pairs, mostly from liquid drops on ceramics or glass and then raised by 28% (the median by which the solid metals' calculated surface energies exceed their liquids' measured surface tensions), and were 0.76 J/m² too high on average, most of all on nitrides, SiC and diamond, and their differences were worse than predicting none (1.04 against 0.54 J/m²). The dipole is unchecked. Where two metals' barriers were calculated to differ by 0.65 eV or more, the measured difference was typically a third of that, so a ranking of metals is the calculation's, and may not hold in real contacts. The 25 electron barriers that were calculated at 0.6 eV or less, with 1.5 eV or more for holes, were 0.5 eV too low on average. About a fifth of the library was added after this comparison: most of its magnets, ordered alloys and semimetals, every crystal of over 24 atoms, and those with Pr, Nd or a noble gas. Eleven electron barriers with those metals, seven of them Cr's, were then 0.77 eV off, or 0.43 without Cr on BN, which was 2.2 eV too low. Three more were stopped unfinished.", "properties": {"electron barrier": {"bar": "missed, with an error in a change of substrate of 0.63 eV, against a bar of 0.40 and 1.31 for predicting no change", "least_change_taken_as_resolved": "0.65 eV"}, "hole barrier": {"bar": "missed, with an error in a change of substrate of 0.80 eV, against a bar of 0.40 and 1.71 for predicting no change", "least_change_taken_as_resolved": "0.8 eV"}}, "failed": {"a barrier's change between two metals on one substrate": "an error of 0.44 eV, against a bar of 0.40 and 0.38 for predicting no change", "work of separation": "an error in a change of 1.04 J/m², against a bar of 0.45 and 0.54 for predicting no change"}}, "warnings": ["Nothing tests whether the two crystals would react, or whether this interface could be grown. Other faces, endings or oxygen contents can give very different values."], "caution": "Some of these results are doubtful; see the notes after them.", "substrate": {"formula": "BaNiF6", "space_group": "R-3m", "lattice_lengths_A": [7.248, 7.248, 6.913], "face": "(11-20)", "cells_in_the_ending": 1, "outer_planes_before_relaxing": "F₂, BaNiF₂ at 1.2 Å, F₂ at 2.5 Å", "hse06_gap_eV": 3.98, "spin_orbit_coupling_included": true, "bare_ionisation_energy_eV": 10.59, "bare_electron_affinity_eV": 6.61}, "film": {"formula": "V3B4", "space_group": "Immm", "lattice_lengths_A": [2.967, 3.022, 13.148], "face": "(110)", "cells_in_the_ending": 1, "outer_planes_before_relaxing": "V₂B₂, VB₂ at 1.1 Å, V₂B₂ at 2.1 Å", "bare_work_function_eV": 4.86}, "fit": "2 cells of V₃B₄(110) on 2 of BaNiF₆(11-20), with [1-1-1] along [0001], in 57.9 Å² and 150 atoms; the film is strained by +4.6% and −0.6% in the plane and −0.4% along its normal", "values": {"electron_barrier_eV": 0.48, "hole_barrier_eV": 3.5, "work_of_separation_J_per_m2": 2.52, "shortest_distance_across_A": 1.45, "interface_dipole_eV": -2.23}, "standard_errors": {"electron_barrier_eV": 0.2, "hole_barrier_eV": 0.2}, "definitions": {"electron_barrier_eV": "The substrate's conduction edge less the Fermi level.", "hole_barrier_eV": "The Fermi level less the substrate's valence edge.", "work_of_separation_J_per_m2": "The energy to part the interface into two relaxed slabs, with the film still strained.", "shortest_distance_across_A": "The shortest distance between an atom of the substrate and one of the film.", "interface_dipole_eV": "How far joining raises the film's levels against the substrate's, from where a common vacuum level puts them.", "standard_errors": "Rough allowances for tied endings, a field in a slab or charge in r²SCAN's bands. They aren't statistical, and leave out the method's own error."}, "search": ["the learned potential PET-MAD, with D3's dispersion, relaxed 32 placings of 2 pairs of endings, and has a work of separation of 3.01 J/m² for this one", "BaNiF₆ ends, before relaxing and in one cell of its face, in F₂, BaNiF₂ at 1.2 Å, F₂ at 2.5 Å", "V₃B₄ ends, before relaxing and in one cell of its face, in V₂B₂, VB₂ at 1.1 Å, V₂B₂ at 2.1 Å"], "other_endings": ["in the same DFT with V₃B₄ ending in VB₂, V₂B₂ at 1.1 Å, VB₂ at 2.1 Å, which ranks 0.35 J/m² behind: electron barrier 0.47 eV, hole barrier 3.51 eV, dipole −2.44 eV and work of separation 2.18 J/m²"], "bonding": "shortest distance across 1.45 Å (B–F, the film's atom first); contacts within 1.17 times their covalent radii and 0.7 Å of both atoms' shortest: B–F 3.5 per nm² at 1.45–1.46 Å, V–F 10.4 per nm² at 1.82–2.11 Å", "structure": {"cell_A": [[3.335, 6.056, 0.0], [-6.219, 6.056, 0.0], [0.0, 0.0, 43.2]], "symbols": "F F Ba Ni F F F F F F Ba Ni F F F F F F Ba Ni F F F F F F Ba Ni F F F F F F Ba Ni F F F F F F Ba Ni F F F F F F Ba Ni F F F F F F Ba Ni F F F F F F Ba Ni F F F F F F Ba Ni F F F F V B B V V B B V B B V V B B V B B V V B B V B B V V B B V B B V V B B V B B V V B B V B B V V B B V B B V V B B V B B V V B B V B B V V B B", "substrate_atoms": 80, "positions_from_the_learned_potential_A": [[-3.46, 9.73, 7.32], [0.54, 2.41, 7.34], [-1.44, 6.06, 8.69], [1.67, 3.03, 8.54], [-3.77, 7.48, 8.51], [0.89, 4.64, 8.54], [0.56, 2.43, 9.83], [-3.41, 9.68, 9.81], [-2.71, 6.65, 11.03], [-0.19, 5.48, 11.04], [-0.72, 3.03, 12.24], [0.94, 6.06, 12.28], [1.69, 4.45, 12.26], [-4.58, 7.67, 12.28], [-0.19, 5.47, 13.52], [-2.69, 6.64, 13.52], [-3.41, 9.67, 14.66], [0.53, 2.44, 14.66], [-1.44, 6.06, 15.9], [-4.55, 9.08, 15.9], [-3.81, 7.47, 15.9], [0.93, 4.65, 15.9], [0.53, 2.44, 17.14], [-3.41, 9.67, 17.14], [-2.69, 6.64, 18.29], [-0.19, 5.47, 18.29], [-0.74, 3.05, 19.31], [0.94, 6.07, 19.52], [1.74, 4.46, 19.63], [-4.6, 7.65, 19.67], [-0.18, 5.41, 20.78], [-2.68, 6.59, 20.8], [-2.86, 9.97, 22.61], [-0.06, 3.03, 22.93], [0.08, 0.43, 22.86], [1.69, 3.43, 22.97], [-3.97, 7.77, 23.08], [1.23, 5.15, 23.42], [-0.14, 4.18, 25.62], [-3.78, 9.69, 25.24], [-2.02, 3.67, 7.32], [-0.9, 8.47, 7.34], [-0.0, 0.01, 8.69], [-3.11, 3.03, 8.54], [1.0, 7.48, 8.51], [-3.89, 4.64, 8.54], [-0.88, 8.48, 9.83], [-1.97, 3.63, 9.81], [2.07, 6.65, 11.03], [-4.97, 5.48, 11.04], [-2.17, 9.09, 12.24], [-3.83, 6.06, 12.28], [-3.09, 4.45, 12.26], [0.2, 7.67, 12.28], [-4.97, 5.47, 13.52], [2.08, 6.64, 13.52], [-1.97, 3.61, 14.66], [-0.91, 8.5, 14.66], [-2.88, 12.11, 15.9], [0.23, 9.08, 15.9], [0.97, 7.47, 15.9], [-3.85, 4.65, 15.9], [-0.91, 8.5, 17.14], [-1.97, 3.61, 17.14], [2.08, 6.64, 18.29], [-4.97, 5.47, 18.29], [-2.15, 9.06, 19.43], [-3.82, 6.03, 19.53], [-3.06, 4.42, 19.51], [0.16, 7.67, 19.51], [-4.92, 5.4, 20.8], [2.02, 6.77, 20.79], [-2.64, 3.88, 22.31], [-0.99, 8.18, 22.09], [-1.32, 5.84, 22.99], [-0.37, 9.12, 23.45], [1.39, 7.62, 24.62], [-4.83, 5.02, 24.71], [-1.51, 8.23, 24.63], [-2.74, 3.89, 24.96], [-0.78, 3.84, 35.76], [0.1, 1.82, 35.88], [-1.8, 5.99, 35.88], [1.74, 4.83, 34.84], [1.5, 7.49, 34.84], [-2.95, 3.37, 35.01], [-0.28, 5.92, 35.03], [-2.42, 5.43, 33.77], [-1.52, 3.34, 33.82], [-0.23, 4.54, 33.82], [0.16, 6.43, 32.79], [-0.16, 9.04, 32.8], [-1.44, 1.94, 32.77], [1.21, 4.44, 32.78], [-0.92, 3.97, 31.71], [-0.0, 1.86, 31.72], [-1.83, 6.07, 31.72], [1.67, 4.95, 30.69], [1.35, 7.58, 30.68], [-3.04, 3.5, 30.66], [-0.39, 5.99, 30.7], [-2.51, 5.52, 29.6], [-1.6, 3.42, 29.61], [-0.32, 4.61, 29.61], [0.09, 6.53, 28.64], [-0.23, 9.13, 28.53], [-1.51, 2.04, 28.56], [1.13, 4.51, 28.58], [-0.94, 4.06, 27.53], [-0.08, 1.93, 27.45], [-1.91, 6.17, 27.42], [1.49, 5.01, 26.51], [1.3, 7.55, 26.43], [-3.07, 3.62, 26.37], [-0.39, 6.26, 26.63], [-3.89, 6.87, 35.76], [-3.01, 4.85, 35.88], [1.31, 2.96, 35.88], [-1.37, 7.86, 34.84], [-1.61, 10.51, 34.84], [0.16, 0.35, 35.01], [-3.39, 8.94, 35.03], [0.69, 2.41, 33.77], [-4.63, 6.37, 33.82], [-3.34, 7.57, 33.82], [-2.95, 9.46, 32.79], [2.95, 6.02, 32.8], [-4.55, 4.97, 32.77], [-1.9, 7.47, 32.78], [-4.03, 7.0, 31.71], [-3.11, 4.89, 31.72], [1.28, 3.05, 31.72], [-1.44, 7.98, 30.68], [-1.75, 10.59, 30.67], [0.07, 0.47, 30.68], [-3.49, 9.02, 30.68], [0.6, 2.49, 29.62], [-4.71, 6.45, 29.62], [-3.43, 7.63, 29.62], [-3.02, 9.54, 28.58], [2.83, 6.08, 28.62], [-4.61, 5.05, 28.56], [-1.99, 7.54, 28.58], [-4.13, 7.08, 27.59], [-3.2, 5.01, 27.41], [1.23, 3.07, 27.56], [-1.47, 8.08, 26.53], [-1.88, 10.79, 26.46], [-0.07, 0.47, 26.59], [-3.54, 9.01, 26.53]], "relaxed_positions_A": [[-3.46, 9.73, 7.32], [0.54, 2.41, 7.34], [-1.44, 6.06, 8.69], [1.67, 3.03, 8.54], [-3.77, 7.48, 8.51], [0.89, 4.64, 8.54], [0.56, 2.43, 9.83], [-3.41, 9.68, 9.81], [-2.71, 6.65, 11.03], [-0.19, 5.48, 11.04], [-0.72, 3.03, 12.24], [0.94, 6.06, 12.28], [1.69, 4.45, 12.26], [-4.58, 7.67, 12.28], [-0.19, 5.47, 13.52], [-2.69, 6.64, 13.52], [-3.41, 9.67, 14.66], [0.53, 2.44, 14.66], [-1.44, 6.06, 15.9], [-4.55, 9.08, 15.9], [-3.81, 7.47, 15.9], [0.93, 4.65, 15.9], [0.53, 2.44, 17.14], [-3.41, 9.67, 17.14], [-2.69, 6.64, 18.29], [-0.19, 5.47, 18.29], [-0.74, 3.05, 19.38], [0.94, 6.07, 19.54], [1.73, 4.45, 19.65], [-4.59, 7.67, 19.68], [-0.2, 5.41, 20.79], [-2.65, 6.56, 20.77], [-2.82, 9.99, 22.59], [-0.05, 3.04, 22.73], [0.09, 0.44, 22.87], [1.71, 3.45, 22.81], [-3.97, 7.78, 22.8], [1.23, 5.15, 23.3], [-0.16, 4.2, 25.57], [-3.87, 9.64, 25.21], [-2.02, 3.67, 7.32], [-0.9, 8.47, 7.34], [-0.0, 0.01, 8.69], [-3.11, 3.03, 8.54], [1.0, 7.48, 8.51], [-3.89, 4.64, 8.54], [-0.88, 8.48, 9.83], [-1.97, 3.63, 9.81], [2.07, 6.65, 11.03], [-4.97, 5.48, 11.04], [-2.17, 9.09, 12.24], [-3.83, 6.06, 12.28], [-3.09, 4.45, 12.26], [0.2, 7.67, 12.28], [-4.97, 5.47, 13.52], [2.08, 6.64, 13.52], [-1.97, 3.61, 14.66], [-0.91, 8.5, 14.66], [-2.88, 12.11, 15.9], [0.23, 9.08, 15.9], [0.97, 7.47, 15.9], [-3.85, 4.65, 15.9], [-0.91, 8.5, 17.14], [-1.97, 3.61, 17.14], [2.08, 6.64, 18.29], [-4.97, 5.47, 18.29], [-2.14, 9.05, 19.53], [-3.82, 6.03, 19.53], [-3.07, 4.39, 19.5], [0.17, 7.68, 19.51], [-4.92, 5.4, 20.8], [2.04, 6.78, 20.81], [-2.68, 3.93, 22.32], [-0.97, 8.18, 22.05], [-1.28, 5.84, 23.01], [-0.39, 9.12, 23.42], [1.38, 7.57, 24.57], [-4.84, 4.95, 24.68], [-1.53, 8.22, 24.58], [-2.74, 3.86, 24.98], [-0.79, 3.86, 35.77], [0.1, 1.83, 35.89], [-1.81, 6.0, 35.89], [1.74, 4.84, 34.85], [1.49, 7.5, 34.85], [-2.95, 3.39, 35.02], [-0.29, 5.93, 35.04], [-2.43, 5.45, 33.78], [-1.53, 3.35, 33.83], [-0.24, 4.55, 33.83], [0.15, 6.44, 32.8], [-0.17, 9.06, 32.81], [-1.44, 1.96, 32.78], [1.21, 4.45, 32.79], [-0.92, 3.98, 31.72], [-0.01, 1.87, 31.73], [-1.83, 6.09, 31.73], [1.65, 4.96, 30.69], [1.35, 7.59, 30.7], [-3.05, 3.51, 30.67], [-0.39, 6.0, 30.7], [-2.51, 5.53, 29.6], [-1.6, 3.42, 29.61], [-0.32, 4.62, 29.62], [0.09, 6.53, 28.63], [-0.22, 9.14, 28.52], [-1.51, 2.03, 28.56], [1.14, 4.52, 28.58], [-0.94, 4.06, 27.53], [-0.08, 1.95, 27.43], [-1.92, 6.18, 27.41], [1.46, 5.0, 26.46], [1.31, 7.55, 26.39], [-3.07, 3.61, 26.37], [-0.39, 6.26, 26.64], [-3.9, 6.88, 35.77], [-3.01, 4.86, 35.89], [1.3, 2.97, 35.89], [-1.37, 7.87, 34.85], [-1.62, 10.53, 34.85], [0.16, 0.36, 35.02], [-3.4, 8.96, 35.04], [0.68, 2.42, 33.78], [-4.64, 6.38, 33.83], [-3.35, 7.58, 33.83], [-2.96, 9.47, 32.8], [2.94, 6.03, 32.81], [-4.55, 4.98, 32.78], [-1.9, 7.48, 32.79], [-4.03, 7.01, 31.72], [-3.12, 4.9, 31.73], [1.28, 3.06, 31.73], [-1.45, 7.99, 30.69], [-1.75, 10.6, 30.68], [0.07, 0.47, 30.7], [-3.49, 9.04, 30.69], [0.58, 2.51, 29.62], [-4.71, 6.45, 29.62], [-3.42, 7.64, 29.63], [-3.03, 9.55, 28.58], [2.84, 6.1, 28.63], [-4.62, 5.06, 28.57], [-1.98, 7.55, 28.59], [-4.11, 7.1, 27.58], [-3.22, 5.02, 27.39], [1.23, 3.08, 27.56], [-1.5, 8.06, 26.51], [-1.88, 10.81, 26.45], [-0.07, 0.46, 26.6], [-3.56, 8.98, 26.48]], "largest_force_eV_per_A": 0.033}, "notes_on_the_results": {"known_limit": "The crystals have begun to react or mix, which the values include, where atoms have lost at least half of their shortest bonds to their own crystal and are bonded to the other: 3 F of BaNiF₆ (from Ni to V) and 1 F of BaNiF₆ (from Ni to B). Against measurements of liquid metals on crystals with a gap, this method's works of separation did worse than predicting no change. They are those of ideal, clean faces, and can be many times the measured ones, above all on diamond, SiC and nitrides. Where a line on other endings gives only their values, their warnings weren't printed. Such an ending may have a field, charge in its bands, next to no gap or rearranged atoms, as about half of those in a test of junctions did.", "warnings": ["The Fermi level has reached r²SCAN's own conduction band, whose carriers hold it back, so the barriers are less sure. The edges are read just behind the relaxed atoms.", "The interface has rearranged, moving an atom of F in BaNiF₆ by 2.2 Å. The work includes that, and another search could end elsewhere."]}, "run_times": ["structure search with the learned potential PET-MAD and D3 (150 atoms): 382 s on 16 vCPUs (AMD EPYC).", "r²SCAN+rVV10 potentials and edges of a bulk crystal in our DFT code (8 atoms): 6 s on 16 vCPUs (AMD EPYC).", "HSE06 band edges of a bulk crystal in our DFT code (8 atoms): 9 s on 16 vCPUs (AMD EPYC).", "r²SCAN+rVV10 relaxation of a slab in our DFT code, 5 runs (70 to 150 atoms): 48 to 918 s each on 16 vCPUs (AMD EPYC, Intel Xeon).", "r²SCAN+rVV10 single point of a slab in our DFT code, 5 runs (70 to 150 atoms): 23 to 535 s each on 16 vCPUs (AMD EPYC, Intel Xeon)."]}